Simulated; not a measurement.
{"property": "wetting of a surface by a metal: the energies of its first pseudomorphic layers", "metal": "Pd", "substrate": "Pt(111)", "series": ["Whole layers on Pt(111), by the metal", "Whole layers of Pd, by the substrate"], "slab": "The slab was cut from the bulk crystal, and its lowest 2 atoms are held. Its cell has 8 atoms.", "method": "Plane-wave PAW DFT, with a dipole correction, a 17×17 k-mesh and 0.15 eV of Gaussian smearing, from which the energies are extrapolated to none. r²SCAN+rVV10 (cutoff 570 eV) chose the structures. PBEsol (420 eV), rev-vdW-DF2 (420 eV) and RPBE (420 eV) relaxed those again wherever they give a value, with no wider search. Each of these has its own lattice constant. In the DFT code each final energy had a search for lower electronic states with collinear spins, which doesn't try every magnetic order. There is no spin–orbit, zero-point or thermal term, and no vibrations were calculated. The free atom is in each method's lowest state, which needn't be the real atom's.", "search": "Each layer has one atom in the face's smallest cell. It was relaxed from each deep hollow of the best stack so far. Each method then relaxed the best again from a shifted start with no symmetry, while the other places may be saddles. The buried layer began as the first, with its atom and the substrate's top one swapped. The face's smallest cell allows nothing with a longer period, such as a slightly denser or looser layer, a dislocation, a ripple, or an alloy or antiferromagnetic order within a layer, any of which could lie lower. The clean face is unreconstructed too, which favours wetting where the real one reconstructs.", "definitions": "A layer's energy is the best stack's with it less the best without it, for each atom, over the unstrained bulk metal. If the first is negative, a whole layer is lower than large islands on this bare surface, so the metal wets it in equilibrium. If it's positive, this pseudomorphic layer alone doesn't wet.", "known_errors": "This method missed our own mark against measurements. In r²SCAN+rVV10 the first layer's sign gave the observed growth in 29 of 35 pairs, and wrongly said 'wets' in 1 and 'does not wet' in 5, while guessing that metals alone are wetted gets 29. Most of the latter misses are cobalt's. Real growth needn't be in equilibrium, and no nitride or carbide was among those pairs. On twelve of their own faces, metals' layers, which should be zero, were within 0.04 eV of it (about 1% of their cohesive energies). The smallest cell can hold a layer that isn't stable. Growing a stack layer by layer can miss a lower one. ", "doubts": ["Bulk Pd is magnetic in r²SCAN+rVV10 and RPBE, which the real metal isn't.", "Some of these results are doubtful; see the notes after them."], "layers'_energies_over_the_bulk_metal_eV": {"layer 1": {"r²SCAN+rVV10": -0.07, "PBEsol": -0.07, "rev-vdW-DF2": -0.08, "RPBE": -0.08}, "layer 2": {"r²SCAN+rVV10": -0.04, "PBEsol": -0.03, "rev-vdW-DF2": -0.03, "RPBE": -0.03}, "layer 3": {"r²SCAN+rVV10": 0.01, "PBEsol": 0.02, "rev-vdW-DF2": 0.02, "RPBE": 0.01}}, "agreement_on_the_sign": {"layer 1": "all 4 methods agree", "layer 2": "too close to tell, as a value is within 0.04 eV of zero", "layer 3": "too close to tell, as a value is within 0.04 eV of zero"}, "first_layer's_change_of_the_surface_energy_J_per_m2": {"r²SCAN+rVV10": -0.16, "PBEsol": -0.17, "rev-vdW-DF2": -0.19, "RPBE": -0.19}, "first_layer's_binding_against_free_atoms_eV": {"r²SCAN+rVV10": 4.51, "PBEsol": 4.52, "rev-vdW-DF2": 4.1, "RPBE": 3.17}, "first_layer_buried_under_the_substrate's_top_layer_over_lying_on_it_eV": {"r²SCAN+rVV10": -0.08, "PBEsol": -0.06, "rev-vdW-DF2": -0.05, "RPBE": -0.04}, "free_atom's_unpaired_electrons": {"r²SCAN+rVV10": 0.0, "PBEsol": 0.0, "rev-vdW-DF2": 0.0, "RPBE": 0.0}, "bulk_metal_cohesive_energy_eV": {"r²SCAN+rVV10": 4.44, "PBEsol": 4.44, "rev-vdW-DF2": 4.02, "RPBE": 3.09}, "in_r²SCAN+rVV10": {"surface_cell_ang": [[2.776, 0.0], [1.388, 2.404]], "bulk_metal": "fcc, with a = 3.890 Å", "principal_strains_of_the_layers_percent": {"against its own fcc (111)": [0.9, 0.9]}, "clean_slab": {"work_function_eV": 5.82}, "with 1 layer": {"neighbours_beneath_from_the_first_layer_up": ["3 Pt at 2.77 Å, and straight above Pt at a depth of 6.78 Å"], "top_layer's_other_places_over_this_one_eV": {"2 Pt at 2.78 Å and 1 Pt at 2.79 Å, and straight above Pt at a depth of 4.55 Å": 0.05}, "bader_charges_from_the_first_layer_up_e": [0.01], "Hirshfeld_moments_from_the_first_layer_up_muB": [0.21], "top_layer's_d_band_centre_within_-10_to_8_eV_of_the_Fermi_level_eV": -1.91, "work_function_eV": 5.22, "atoms_ang": ["Pt 1.388 0.801 2.000", "Pt 2.776 1.603 4.266", "Pt 0.001 0.000 6.521", "Pt 1.391 0.803 8.779", "Pt 2.779 1.605 11.045", "Pt 0.004 0.002 13.311", "Pt 1.392 0.803 15.572", "Pt 2.779 1.605 17.840", "Pd 4.167 2.406 20.095"]}, "with 2 layers": {"neighbours_beneath_from_the_first_layer_up": ["3 Pt at 2.75 Å, and straight above Pt at a depth of 6.78 Å", "3 Pd at 2.75 Å, and straight above Pt at a depth of 6.74 Å"], "top_layer's_other_places_over_this_one_eV": {"3 Pd at 2.77 Å, and straight above Pt at a depth of 4.50 Å": 0.05}, "bader_charges_from_the_first_layer_up_e": [0.08, -0.04], "Hirshfeld_moments_from_the_first_layer_up_muB": [0.38, 0.35], "top_layer's_d_band_centre_within_-10_to_8_eV_of_the_Fermi_level_eV": -1.85, "work_function_eV": 5.23, "atoms_ang": ["Pt 1.388 0.801 2.000", "Pt 2.776 1.603 4.266", "Pt 0.000 0.000 6.521", "Pt 1.388 0.801 8.781", "Pt 2.776 1.603 11.047", "Pt 0.000 0.000 13.316", "Pt 1.388 0.802 15.584", "Pt 2.776 1.603 17.858", "Pd 4.164 2.404 20.092", "Pd 5.552 3.205 22.324"]}, "with 3 layers": {"neighbours_beneath_from_the_first_layer_up": ["3 Pt at 2.76 Å, and straight above Pt at a depth of 6.80 Å", "3 Pd at 2.73 Å, and straight above Pt at a depth of 6.74 Å", "3 Pd at 2.75 Å, and straight above Pt at a depth of 6.70 Å"], "top_layer's_other_places_over_this_one_eV": {"3 Pd at 2.76 Å, and straight above Pd at a depth of 4.47 Å": 0.04}, "bader_charges_from_the_first_layer_up_e": [0.06, 0.03, -0.04], "Hirshfeld_moments_from_the_first_layer_up_muB": [0.37, 0.44, 0.4], "top_layer's_d_band_centre_within_-10_to_8_eV_of_the_Fermi_level_eV": -1.85, "work_function_eV": 5.25, "atoms_ang": ["Pt 1.388 0.801 2.000", "Pt 2.776 1.603 4.266", "Pt -0.001 0.000 6.521", "Pt 1.386 0.801 8.782", "Pt 2.773 1.602 11.050", "Pt -0.003 0.000 13.318", "Pt 1.384 0.801 15.587", "Pt 2.772 1.603 17.866", "Pd 4.159 2.404 20.114", "Pd 5.547 3.206 22.329", "Pd 6.935 4.008 24.564"]}, "with the buried layer": {"top_atoms_ang": ["Pt 0.000 0.000 13.320", "Pt 1.388 0.801 15.593", "Pd 2.776 1.602 17.821", "Pt 4.164 2.404 20.081"]}}, "notes_on_the_results": {"doubts": ["The clean slab is magnetic in r²SCAN+rVV10, which may be an artefact, and the energies there include whatever of that magnetism the metal quenches."]}, "run_times": ["r²SCAN+rVV10 relaxation of a bulk metal in the DFT code, 2 runs (1 atoms): 10 to 12 s each on 8 vCPUs (AMD EPYC).", "r²SCAN+rVV10 relaxation of a clean slab (8 atoms): 158 s on 16 vCPUs (AMD EPYC).", "r²SCAN+rVV10 relaxation of whole layers, with the search for lower states, in the DFT code, 8 runs (9 to 11 atoms): 631 to 1,543 s each on 8 vCPUs (AMD EPYC).", "r²SCAN+rVV10 relaxation of whole layers from a shifted start, with no symmetry, in the DFT code, 4 runs (9 to 11 atoms): 268 to 582 s each on 8 vCPUs (AMD EPYC).", "PBEsol relaxation of a bulk metal in the DFT code, 2 runs (1 atoms): 7 s each on 8 vCPUs (AMD EPYC).", "PBEsol relaxation of a clean slab (8 atoms): 5 s on 16 vCPUs (AMD EPYC).", "PBEsol relaxation of whole layers, with the search for lower states, in the DFT code, 4 runs (9 to 11 atoms): 130 to 231 s each on 8 vCPUs (AMD EPYC).", "PBEsol relaxation of whole layers from a shifted start, with no symmetry, in the DFT code, 4 runs (9 to 11 atoms): 74 to 145 s each on 8 vCPUs (AMD EPYC).", "rev-vdW-DF2 relaxation of a bulk metal in the DFT code, 2 runs (1 atoms): 9 s each on 8 vCPUs (AMD EPYC).", "rev-vdW-DF2 relaxation of a clean slab (8 atoms): 6 s on 16 vCPUs (AMD EPYC).", "rev-vdW-DF2 relaxation of whole layers, with the search for lower states, in the DFT code, 4 runs (9 to 11 atoms): 183 to 247 s each on 8 vCPUs (AMD EPYC).", "rev-vdW-DF2 relaxation of whole layers from a shifted start, with no symmetry, in the DFT code, 4 runs (9 to 11 atoms): 51 to 280 s each on 8 vCPUs (AMD EPYC).", "RPBE relaxation of a bulk metal in the DFT code, 2 runs (1 atoms): 8 to 12 s each on 8 vCPUs (AMD EPYC).", "RPBE relaxation of a clean slab (8 atoms): 6 s on 16 vCPUs (AMD EPYC).", "RPBE relaxation of whole layers, with the search for lower states, in the DFT code, 4 runs (9 to 11 atoms): 173 to 512 s each on 8 vCPUs (AMD EPYC).", "RPBE relaxation of whole layers from a shifted start, with no symmetry, in the DFT code, 4 runs (9 to 11 atoms): 66 to 274 s each on 8 vCPUs (AMD EPYC).", "r²SCAN+rVV10 single point of a clean slab, with the search for lower states, in the DFT code (8 atoms): 169 s on 16 vCPUs (AMD EPYC).", "r²SCAN+rVV10 states of a free atom in the DFT code (1 atoms): 141 s on 8 vCPUs (AMD EPYC).", "PBEsol single point of a clean slab, with the search for lower states, in the DFT code (8 atoms): 36 s on 16 vCPUs (AMD EPYC).", "PBEsol states of a free atom in the DFT code (1 atoms): 14 s on 8 vCPUs (AMD EPYC).", "rev-vdW-DF2 single point of a clean slab, with the search for lower states, in the DFT code (8 atoms): 40 s on 16 vCPUs (AMD EPYC).", "rev-vdW-DF2 states of a free atom in the DFT code (1 atoms): 28 s on 8 vCPUs (AMD EPYC).", "RPBE single point of a clean slab, with the search for lower states, in the DFT code (8 atoms): 42 s on 16 vCPUs (AMD EPYC).", "RPBE states of a free atom in the DFT code (1 atoms): 18 s on 8 vCPUs (AMD EPYC)."]}